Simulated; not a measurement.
{"series": "Local modes of Be_In–v_P in zinc-blende InP, by charge", "what_changes": "the charge", "about": "These values are gathered from the members' own records, and the series may have further members that aren't given here. A pair of members is compared in the methods that have both. The methods disagree on it if two put it in opposite orders, each by more than any stated margin, and it's otherwise too close to tell if one is within that margin. Signs are counted likewise. A percentage is null where the mean size is within the margin. Agreement between methods doesn't show that they're right.", "quantities": [{"quantity": "the harmonic wavenumber of the highest local vibrational mode of the defect's light atoms and their neighbours, in cm⁻¹", "methods_and_checks": ["Plane-wave PAW DFT in VASP, by finite displacements, in cells of 64 to 224 sites. Each method relaxes the defect itself, on one fixed lattice. A mode counts as local only outside the host's phonon bands, so a defect with none may still vibrate faster than one whose mode lies in a gap between them. Another method's value is for the mode that is highest in r²SCAN, though it may not be that method's own highest. It's r²SCAN's value times their ratio, which may be from a smaller cell or fewer k-points. A small v is a vacancy. For modes of heavier atoms, r²SCAN passed a check against 45 measured lines in semiconductors, with none in an oxide. It found no mode for one. Its harmonic values of the rest were 2.0% off on average and 9% at worst, and its changes between defects in one host were 8% off, with the right sign in 269 of the 270 that were over 3%. HSE06 was about 2% off, and PBEsol and RPBE 3 to 4% too low."], "members": [{"member": "0", "note": "In r²SCAN it lies 64% above the host's phonon bands. The light atom with the largest share is Be (83%), which is nearest to P at 2.17 Å and P at 2.17 Å.", "r²SCAN": 558.0, "HSE06": 557.0, "PBEsol": 552.0, "RPBE": 574.0}, {"member": "+2", "note": "In r²SCAN it lies 65% above the host's phonon bands. The light atom with the largest share is Be (82%), which is nearest to P at 2.16 Å and P at 2.16 Å.", "r²SCAN": 562.0, "HSE06": 569.0, "PBEsol": 567.0, "RPBE": 590.0}], "agreement": {"margin": 10.0, "all methods": {"on_each_member's_sign": {"agree": 2, "disagree": 0}, "on_each_pair's_order": {"agree": 0, "disagree": 0, "too_close_to_tell": 1}}, "HSE06 against r²SCAN": {"on_each_member's_sign": {"agree": 2, "disagree": 0}, "on_each_pair's_order": {"agree": 0, "disagree": 0, "too_close_to_tell": 1}, "mean_difference": 3.0, "mean_absolute_difference_as_percent_of_the_mean_size": 0.7, "mean_absolute_difference_in_changes_between_members_as_percent_of_their_mean_size": null}, "PBEsol against r²SCAN": {"on_each_member's_sign": {"agree": 2, "disagree": 0}, "on_each_pair's_order": {"agree": 0, "disagree": 0, "too_close_to_tell": 1}, "mean_difference": -0.5, "mean_absolute_difference_as_percent_of_the_mean_size": 1.0, "mean_absolute_difference_in_changes_between_members_as_percent_of_their_mean_size": null}, "RPBE against r²SCAN": {"on_each_member's_sign": {"agree": 2, "disagree": 0}, "on_each_pair's_order": {"agree": 0, "disagree": 0, "too_close_to_tell": 1}, "mean_difference": 22.0, "mean_absolute_difference_as_percent_of_the_mean_size": 3.9, "mean_absolute_difference_in_changes_between_members_as_percent_of_their_mean_size": null}}}]}